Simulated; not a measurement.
{"formula": "RaSb", "space_group": "P-62m", "property": "orbital make-up of the electronic states", "method": {"name": "r²SCAN+rVV10, with Löwdin's projections of the states", "program": "our DFT code", "known_error": "In our tests on 61 crystals, our DFT code and VASP agreed within 0.05 eV on a centre and 1 point on a share nine times in ten, but another choice of orbitals often changes a share by 10 to 60% of itself, and typically moves a centre by 0.1 eV, or by 0.3 for an early metal's d and 0.7 for a metal's p."}, "notes": ["Our DFT code projects the states on free atoms' orbitals, made orthogonal by Löwdin's method, and our own script averages over energy, so counts and shares are approximate.", "A shell's centre is the mean energy of the middle 80% of its filled states, over all its element's atoms, and its marks are the means around their 10% and 90% points. Its count includes its share of the bonds, so a formally empty shell has one too.", "Energies are from the valence-band top, and states are counted down to −17 eV. A shell may have gaps between its marks, so its centre is a mean and needn't be a level. Weight in a distant band can pull a mark far out, and the centre too.", "The shares of the highest filled and the lowest empty state are means over any states that are degenerate with them. Those within 0.3 eV can differ, since a flatter band nearby can outweigh that state.", "The rest of the states lies in shells that aren't named, such as most elements' outer s, or in no orbital, as between the atoms. Most metals' empty p shells aren't projected on, so their neighbours' counts and shares take in part of that weight.", "The empty d shell of Ra is projected on for the shares, and not for the counts.", "The d shell of Ra is wide enough to take in part of the neighbours' states, so its weight in the filled states can be too high.", "These states are calculated without spin–orbit coupling, which would split Sb 5p.", "The remaining notes are on the crystal's structure and ground state.", "Nearly all the compounds of Ra from which the hull is built are copies of like elements' compounds, so a missing competing phase is likelier than usual.", "With spin–orbit coupling a gap in r²SCAN+rVV10 is usually too narrow, so it needn't be nearer the real one than the gap without."], "caution": "The crystal's structure or ground state is in some doubt; see the notes after the results.", "structure": {"cell": {"a": 9.521, "c": 7.094}, "sites": [["Ra", "3f", 0.3105, 0, 0], ["Ra", "3g", 0.6453, 0, 0.5], ["Sb", "2e", 0, 0, 0.2981], ["Sb", "4h", "1/3", "2/3", 0.2075]], "relaxed_in": "r²SCAN+rVV10", "starting_structure": "a guess, made by putting other elements into another crystal's structure, with its cell estimated from like compounds, by learned potentials and a fit to DFT's volumes"}, "values": {"filled_shells": {"Sb 5s": {"electrons_per_atom": 1.8, "centre_eV": -8.11, "lower_mark_eV": -9.9, "upper_mark_eV": -6.7}, "Sb 5p": {"electrons_per_atom": 4.5, "centre_eV": -1.27, "lower_mark_eV": -3.6, "upper_mark_eV": -0.3}}, "shares_within_0.3_eV_of_the_valence_band_top_percent": {"Sb 5p": 74, "Ra 6d": 21, "the rest": 5}, "shares_within_0.3_eV_of_the_conduction_band_bottom_percent": {"Sb 5p": 45, "Ra 6d": 34, "Sb 5s": 13, "the rest": 8}, "shares_of_the_highest_filled_state_percent": {"Sb 5p": 80, "Ra 6d": 19, "the rest": 2}, "shares_of_the_lowest_empty_state_percent": {"Sb 5p": 39, "Ra 6d": 34, "Sb 5s": 16, "the rest": 11}}, "ground_state": {"method": "r²SCAN+rVV10", "program": "our DFT code", "energy_above_hull_meV_per_atom": 13, "magnetic_order": "none"}, "notes_on_the_results": {"notes": ["The remaining notes are on the crystal's structure and ground state.", "In r²SCAN+rVV10, a gap as narrow as this crystal's is often half the real one, or less."]}, "run_times": {"this_property": ["Our DFT code, r²SCAN+rVV10 single point with density of states, 2 runs (12 atoms, 4×4×4 k-mesh, 392-point k-mesh for the density of states): 1.7 to 1.8 min each on 16 vCPUs (Intel Xeon).", "Of these, the runs added for the analysis of the shells (methods run: r²SCAN+rVV10) used 28 vCPU-minutes.", "Of these, the runs added for the analysis of the band edges (methods run: r²SCAN+rVV10) used 27 vCPU-minutes.", "A calculation may also rest on runs that weren't added for it."]}}